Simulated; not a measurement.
{"material": "Pnma Ir₃Si₄(100) on R-3m CuRhO₂(11-20)", "family": "metals on semiconductors and insulators", "design": {"substrate": "CuRhO2", "film": "Ir3Si4", "fit": 1}, "method": "One abrupt interface between two stoichiometric slabs in vacuum, at 0 K, with the film strained to the substrate. Indices are on the axes of each space group's standard setting. Each crystal was relaxed beforehand in r²SCAN+rVV10 in VASP. The learned potential PET-MAD ranked its faces and endings, and with D3 chose the arrangement, and but for magnetic metals and some other magnets set the film's thinning and inner displacements and each slab's far face, which DFT holds as they are. r²SCAN+rVV10 in our DFT code (PAW, 480 eV, dipole correction) relaxed up to 6 Å on each side of the interface, and the same atoms of each slab alone, for up to three pairs of endings. The values are those of the pair with the highest work of separation less the cost of its two cuts, which is the potential's less what the bare slabs gain in DFT. Band edges are those of the unstrained bulk crystals in HSE06, plus any spin–orbit shift from r²SCAN in VASP, lined up by the atoms' potentials in each slab's middle, and followed to the interface along any field there.", "check_against_measurements": {"summary": "The barriers were compared with published measurements on 249 pairs, whatever face was measured and with a pair's two barriers related by its measured gap, and were 0.45 eV off for electrons and 0.53 for holes (root mean square), with the largest misses on wide gaps. Their differences between two substrates under one metal beat predicting none, though for electrons only narrowly without the gaps of over 5 eV, but those between two metals on one substrate didn't: they were 0.44 eV off against 0.38, though 70% of those measured at 0.2 eV or more had the right sign. The works were compared with those of 62 pairs, mostly from liquid drops on ceramics or glass and then raised by 28% (the median by which the solid metals' calculated surface energies exceed their liquids' measured surface tensions), and were 0.76 J/m² too high on average, most of all on nitrides, SiC and diamond, and their differences were worse than predicting none (1.04 against 0.54 J/m²). The dipole is unchecked. Where two metals' barriers were calculated to differ by 0.65 eV or more, the measured difference was typically a third of that, so a ranking of metals is the calculation's, and may not hold in real contacts. The 25 electron barriers that were calculated at 0.6 eV or less, with 1.5 eV or more for holes, were 0.5 eV too low on average. About a fifth of the library was added after this comparison: most of its magnets, ordered alloys and semimetals, every crystal of over 24 atoms, and those with Pr, Nd or a noble gas. Eleven electron barriers with those metals, seven of them Cr's, were then 0.77 eV off, or 0.43 without Cr on BN, which was 2.2 eV too low. Three more were stopped unfinished.", "properties": {"electron barrier": {"bar": "missed, with an error in a change of substrate of 0.63 eV, against a bar of 0.40 and 1.31 for predicting no change", "least_change_taken_as_resolved": "0.65 eV"}, "hole barrier": {"bar": "missed, with an error in a change of substrate of 0.80 eV, against a bar of 0.40 and 1.71 for predicting no change", "least_change_taken_as_resolved": "0.8 eV"}}, "failed": {"a barrier's change between two metals on one substrate": "an error of 0.44 eV, against a bar of 0.40 and 0.38 for predicting no change", "work of separation": "an error in a change of 1.04 J/m², against a bar of 0.45 and 0.54 for predicting no change"}}, "known_limit": "Against measurements of liquid metals on crystals with a gap, this method's works of separation did worse than predicting no change. They are those of ideal, clean faces, and can be many times the measured ones, above all on diamond, SiC and nitrides. Our DFT code often warns that a k-mesh, which is shifted off Γ, lacks the crystal's symmetry. For 107 bulk crystals with that warning, the HSE06 gaps were within 0.1 eV of VASP's. Its effect on the slabs is untested.", "warnings": ["Only those faces of Ir₃Si₄ that have small cells were tried, so it may have one of lower energy.", "Nothing tests how far the two crystals would react in time, or whether this interface could be grown. Other faces, endings or oxygen contents can give very different values."], "caution": "Some of these results are doubtful; see the notes after them.", "substrate": {"formula": "CuRhO2", "space_group": "R-3m", "lattice_lengths_A": [3.072, 3.072, 17.074], "face": "(11-20)", "cells_in_the_ending": 1, "outer_planes_before_relaxing": "CuRhO₂, CuRhO₂ at 1.5 Å", "on_the_relaxed_bare_face": "each element's outermost atom lies at a depth of 0.0 Å for Rh, 0.0 Å for O and 0.3 Å for Cu", "hse06_gap_eV": 2.29, "r2scan_rvv10_gap_without_spin_orbit_coupling_eV": 1.0, "spin_orbit_coupling_included": true, "bare_ionisation_energy_eV": 5.72, "bare_electron_affinity_eV": 3.42}, "film": {"formula": "Ir3Si4", "space_group": "Pnma", "lattice_lengths_A": [18.859, 3.691, 5.79], "face": "(100)", "cells_in_the_ending": 1, "outer_planes_before_relaxing": "Si, Si at 1.0 Å, Ir₂ at 1.6 Å, Si at 2.6 Å", "on_the_relaxed_bare_face": "each element's outermost atom lies at a depth of 0.0 Å for Si and 1.7 Å for Ir", "note": "The lattice lengths are the unstrained crystal's, and the bare levels the strained film's.", "bare_work_function_eV": 4.79}, "fit": "3 cells of Ir₃Si₄(100) on 2 of CuRhO₂(11-20), with [011] along [2-201], in 60.6 Å² and 204 atoms; the film is strained by −1.7% and −3.9% in the plane and +1.7% along its normal", "values": {"electron_barrier_eV": 1.34, "hole_barrier_eV": 0.95, "work_of_separation_J_per_m2": 3.67, "shortest_distance_across_A": 1.64, "interface_dipole_eV": 0.03}, "standard_errors": {}, "definitions": {"electron_barrier_eV": "The substrate's conduction edge less the Fermi level.", "hole_barrier_eV": "The Fermi level less the substrate's valence edge.", "work_of_separation_J_per_m2": "The energy to part the interface into two relaxed slabs, with the film still strained.", "shortest_distance_across_A": "The shortest distance between an atom of the substrate and one of the film.", "interface_dipole_eV": "How far joining raises the film's levels against the substrate's, from where a common vacuum level puts them."}, "search": ["the learned potential PET-MAD, with D3's dispersion, relaxed 30 placings of 3 pairs of endings, and has a work of separation of 3.71 J/m² for this one", "CuRhO₂ ends, before relaxing and in one cell of its face, in CuRhO₂, CuRhO₂ at 1.5 Å", "Ir₃Si₄ ends, before relaxing and in one cell of its face, in Si, Si at 1.0 Å, Ir₂ at 1.6 Å, Si at 2.6 Å"], "other_endings": ["in the same DFT with Ir₃Si₄ ending in Si, Ir at 0.3 Å, Ir at 1.5 Å, Si at 1.9 Å, which ranks 0.96 J/m² behind: electron barrier 1.31 eV, hole barrier 0.98 eV, dipole +0.01 eV and work of separation 2.79 J/m², with a bare work function of 4.75 eV for Ir₃Si₄ and Si–O nearest across (its joined cell's furthest atom, of Rh, moved 1.15 Å; less sure, for states deep in a bare slab's gap and the start of a reaction or of mixing)", "in the same DFT with Ir₃Si₄ ending in Si, Ir₂ at 1.0 Å, Si at 1.6 Å, Si at 2.6 Å, which ranks 1.07 J/m² behind: electron barrier 1.20 eV, hole barrier 1.09 eV, dipole +0.19 eV and work of separation 2.85 J/m², with a bare work function of 4.82 eV for Ir₃Si₄ and Si–O nearest across (its joined cell's furthest atom, of Si, moved 1.64 Å; less sure, for states deep in a bare slab's gap, a rearranged joined cell and a rearranged bare slab)"], "bonding": "shortest distance across 1.64 Å (Si–O, the film's atom first); contacts within 1.17 times their covalent radii and 0.7 Å of both atoms' shortest: Si–O 5.0 per nm² at 1.64–1.73 Å, Si–Cu 1.7 per nm² at 2.22 Å, Si–Rh 6.6 per nm² at 2.23–2.38 Å, Ir–Rh 5.0 per nm² at 2.81–2.83 Å, Ir–Cu 1.7 per nm² at 2.90 Å", "structure": {"cell_A": [[-3.547, 5.691, 0.0], [-7.094, -5.691, 0.0], [0.0, 0.0, 56.0]], "symbols": "Cu Rh O O Cu Rh O O Cu Rh O O Cu Rh O O Cu Rh O O Cu Rh O O Cu Rh O O Cu Rh O O Cu Rh O O Cu Rh O O Cu Rh O O Cu Rh O O Cu Rh O O Cu Rh O O Cu Rh O O Cu Rh O O Cu Rh O O Cu Rh O O Cu Rh O O Cu Rh O O Cu Rh O O Cu Rh O O Cu Rh O O Cu Rh O O Cu Rh O O Cu Rh O O Cu Rh O O Cu Rh O O Cu Rh O O Cu Rh O O Si Ir Ir Si Si Si Ir Ir Si Si Ir Ir Si Si Si Ir Ir Si Si Si Ir Ir Si Si Ir Ir Si Si Si Ir Ir Si Si Si Ir Ir Si Si Ir Ir Si Si Si Ir Ir Si Si Si Ir Ir Si Si Ir Ir Si Si Si Ir Ir Si Si Si Ir Ir Si Si Ir Ir Si Si Si Ir Ir Si Si Si Ir Ir Si Si Ir Ir Si Si", "substrate_atoms": 120, "positions_from_the_learned_potential_A": [[-0.0, -0.0, 7.79], [-1.78, 2.85, 7.52], [-3.49, 3.91, 7.56], [-7.17, -3.91, 7.58], [-7.99, -0.0, 8.98], [-4.44, 2.85, 8.96], [-7.97, -1.83, 8.99], [-2.68, 1.83, 8.99], [-10.63, -0.0, 10.53], [-1.77, 2.84, 10.53], [-3.54, 3.87, 10.54], [-7.1, -3.87, 10.54], [-7.98, -0.0, 12.05], [-4.43, 2.85, 12.06], [-7.98, -1.83, 12.06], [-2.66, 1.83, 12.06], [-10.64, -0.0, 13.6], [-8.87, -2.85, 13.6], [-3.55, 3.86, 13.6], [-7.09, -3.86, 13.6], [-7.98, -0.0, 15.13], [-4.43, 2.85, 15.13], [-7.98, -1.83, 15.13], [-2.66, 1.83, 15.13], [-10.64, -0.0, 16.67], [-8.87, -2.85, 16.67], [-3.55, 3.86, 16.67], [-7.09, -3.86, 16.67], [-7.98, -0.0, 18.21], [-4.43, 2.85, 18.21], [-7.98, -1.83, 18.21], [-2.66, 1.83, 18.21], [-10.64, -0.0, 19.74], [-8.87, -2.85, 19.74], [-3.55, 3.86, 19.74], [-7.09, -3.86, 19.74], [-7.98, -0.0, 21.28], [-4.43, 2.85, 21.28], [-7.98, -1.83, 21.28], [-2.66, 1.83, 21.28], [-10.64, -0.0, 22.81], [-8.87, -2.85, 22.81], [-3.55, 3.86, 22.81], [-7.09, -3.86, 22.81], [-7.98, 0.0, 24.36], [-4.43, 2.84, 24.36], [-7.99, -1.82, 24.35], [-2.65, 1.83, 24.36], [-0.02, -0.0, 25.85], [-1.79, 2.85, 25.93], [-3.58, 3.84, 25.91], [-7.1, -3.86, 25.85], [-8.0, 0.05, 27.18], [-4.44, 2.87, 27.47], [-7.95, -1.75, 27.38], [-2.67, 1.86, 27.45], [-4.46, 0.22, 29.07], [-8.21, -2.47, 29.67], [-3.61, 4.16, 28.72], [-6.95, -3.77, 28.76], [-5.32, -0.0, 7.79], [-3.55, -2.84, 7.52], [-5.26, -1.78, 7.56], [-5.39, 1.78, 7.58], [-2.67, -0.0, 8.98], [-6.21, -2.85, 8.96], [-2.65, -1.83, 8.99], [-8.0, 1.83, 8.99], [-5.31, -0.0, 10.53], [-7.1, 2.84, 10.53], [-5.31, -1.82, 10.54], [-5.33, 1.82, 10.54], [-2.66, -0.0, 12.05], [-6.21, -2.85, 12.06], [-2.66, -1.83, 12.06], [-7.98, 1.83, 12.06], [-5.32, -0.0, 13.6], [-7.09, 2.85, 13.6], [-5.32, -1.83, 13.6], [-5.32, 1.83, 13.6], [-2.66, -0.0, 15.13], [-6.21, -2.85, 15.13], [-2.66, -1.83, 15.13], [-7.98, 1.83, 15.13], [-5.32, -0.0, 16.67], [-7.09, 2.85, 16.67], [-5.32, -1.83, 16.67], [-5.32, 1.83, 16.67], [-2.66, -0.0, 18.21], [-6.21, -2.85, 18.21], [-2.66, -1.83, 18.21], [-7.98, 1.83, 18.21], [-5.32, -0.0, 19.74], [-7.09, 2.85, 19.74], [-5.32, -1.83, 19.74], [-5.32, 1.83, 19.74], [-2.66, -0.0, 21.28], [-6.21, -2.85, 21.28], [-2.66, -1.83, 21.28], [-7.98, 1.83, 21.28], [-5.32, -0.0, 22.81], [-7.09, 2.85, 22.81], [-5.32, -1.83, 22.81], [-5.32, 1.83, 22.81], [-2.64, 0.01, 24.34], [-6.21, -2.84, 24.33], [-2.64, -1.82, 24.33], [-7.98, 1.83, 24.34], [-5.29, 0.04, 25.79], [-3.53, -2.81, 25.87], [-5.27, -1.77, 25.78], [-5.31, 1.84, 25.92], [-2.66, 0.05, 27.35], [-6.19, -2.76, 27.31], [-2.65, -1.78, 27.36], [-7.97, 1.87, 27.37], [-0.24, 0.25, 28.36], [-3.65, -2.89, 29.16], [-5.35, -1.66, 28.76], [-5.3, 1.97, 29.25], [-6.58, 2.04, 48.48], [-4.81, 0.59, 48.08], [-3.04, -1.75, 47.0], [-4.81, 2.4, 46.66], [-4.81, -0.17, 45.9], [-6.58, 2.92, 44.89], [-4.81, 1.63, 44.25], [-3.04, -0.56, 44.22], [-4.81, 3.87, 43.2], [-6.58, 1.02, 42.45], [-4.81, 2.28, 41.41], [-3.04, -1.2, 41.37], [-4.81, 0.08, 40.76], [-6.58, 2.71, 39.75], [-6.58, -0.45, 38.99], [-4.81, 1.18, 38.62], [-3.04, -2.32, 37.43], [-1.26, -0.69, 37.06], [-4.81, 1.83, 36.31], [-3.04, -1.19, 35.29], [-4.84, 0.08, 34.69], [-6.61, 2.29, 34.68], [-4.83, 3.49, 33.6], [-6.67, 0.86, 32.78], [-4.94, -0.34, 31.81], [-6.79, 3.08, 31.9], [-4.92, 1.92, 30.95], [-2.95, -0.88, 30.29], [-6.58, -3.65, 48.48], [-8.36, 0.59, 48.08], [-6.59, -1.75, 47.0], [-4.81, -3.29, 46.66], [-8.36, -0.17, 45.9], [-6.58, -2.77, 44.89], [-8.36, 1.63, 44.25], [-6.59, -0.56, 44.22], [-4.81, -1.82, 43.2], [-6.58, -4.67, 42.45], [-4.81, -3.41, 41.41], [-6.59, -1.2, 41.37], [-8.36, 0.08, 40.76], [-6.58, -2.98, 39.75], [-10.13, -0.45, 38.99], [-8.36, 1.18, 38.62], [-6.59, -2.32, 37.43], [-4.81, -0.69, 37.06], [-4.81, -3.86, 36.31], [-6.59, -1.23, 35.29], [-8.35, 0.05, 34.64], [-6.57, -3.46, 34.72], [-4.84, -2.09, 33.66], [-6.46, -5.01, 32.81], [-8.26, -0.56, 31.69], [-6.39, -2.77, 31.96], [-8.32, 1.61, 30.81], [-6.29, -1.33, 30.12], [-3.04, 2.04, 48.48], [-1.26, 0.59, 48.08], [-3.04, 3.94, 47.0], [-8.36, -3.29, 46.66], [-1.26, -0.17, 45.9], [-3.04, 2.92, 44.89], [-1.27, 1.63, 44.25], [-10.13, -0.56, 44.22], [-8.36, -1.82, 43.2], [-3.04, 1.02, 42.45], [-8.36, -3.41, 41.41], [-3.04, 4.49, 41.37], [-1.26, 0.08, 40.76], [-3.04, 2.71, 39.75], [-3.04, -0.45, 38.99], [-1.26, 1.18, 38.62], [-3.04, 3.37, 37.43], [-8.36, -0.69, 37.06], [-1.26, 1.83, 36.31], [-3.03, 4.46, 35.27], [-1.25, 0.04, 34.69], [-3.03, 2.24, 34.72], [-8.31, -2.18, 33.6], [-3.08, 0.73, 32.83], [-1.23, -0.54, 31.87], [-3.04, 2.96, 31.97], [-1.21, 1.68, 31.3], [-3.13, 4.49, 30.24]], "relaxed_positions_A": [[-0.0, -0.0, 7.79], [-1.78, 2.85, 7.52], [-3.49, 3.91, 7.56], [-7.17, -3.91, 7.58], [-7.99, -0.0, 8.98], [-4.44, 2.85, 8.96], [-7.97, -1.83, 8.99], [-2.68, 1.83, 8.99], [-10.63, -0.0, 10.53], [-1.77, 2.84, 10.53], [-3.54, 3.87, 10.54], [-7.1, -3.87, 10.54], [-7.98, -0.0, 12.05], [-4.43, 2.85, 12.06], [-7.98, -1.83, 12.06], [-2.66, 1.83, 12.06], [-10.64, 0.0, 13.6], [-8.87, -2.85, 13.6], [-3.55, 3.86, 13.6], [-7.09, -3.86, 13.6], [-7.98, 0.0, 15.13], [-4.43, 2.85, 15.13], [-7.98, -1.83, 15.13], [-2.66, 1.83, 15.13], [-10.64, 0.0, 16.67], [-8.87, -2.85, 16.67], [-3.55, 3.86, 16.67], [-7.09, -3.86, 16.67], [-7.98, 0.0, 18.21], [-4.43, 2.85, 18.21], [-7.98, -1.83, 18.21], [-2.66, 1.83, 18.21], [-10.64, 0.0, 19.74], [-8.87, -2.85, 19.74], [-3.55, 3.86, 19.74], [-7.09, -3.86, 19.74], [-7.98, 0.0, 21.28], [-4.43, 2.85, 21.28], [-7.98, -1.83, 21.28], [-2.66, 1.83, 21.28], [-10.64, 0.0, 22.81], [-8.87, -2.85, 22.81], [-3.55, 3.86, 22.81], [-7.09, -3.86, 22.81], [-7.99, 0.0, 24.36], [-4.43, 2.84, 24.35], [-7.99, -1.82, 24.35], [-2.65, 1.83, 24.36], [-0.03, 0.01, 25.85], [-1.8, 2.85, 25.94], [-3.59, 3.85, 25.91], [-7.11, -3.84, 25.87], [-8.03, 0.07, 27.25], [-4.45, 2.85, 27.44], [-8.0, -1.74, 27.4], [-2.7, 1.84, 27.43], [-4.26, 0.16, 29.01], [-8.11, -2.32, 29.66], [-3.77, 4.17, 28.74], [-7.03, -3.75, 28.75], [-5.32, -0.0, 7.79], [-3.55, -2.84, 7.52], [-5.26, -1.78, 7.56], [-5.39, 1.78, 7.58], [-2.67, -0.0, 8.98], [-6.21, -2.85, 8.96], [-2.65, -1.83, 8.99], [-8.0, 1.83, 8.99], [-5.31, -0.0, 10.53], [-7.1, 2.84, 10.53], [-5.31, -1.82, 10.54], [-5.33, 1.82, 10.54], [-2.66, -0.0, 12.05], [-6.21, -2.85, 12.06], [-2.66, -1.83, 12.06], [-7.98, 1.83, 12.06], [-5.32, 0.0, 13.6], [-7.09, 2.85, 13.6], [-5.32, -1.83, 13.6], [-5.32, 1.83, 13.6], [-2.66, 0.0, 15.13], [-6.21, -2.85, 15.13], [-2.66, -1.83, 15.13], [-7.98, 1.83, 15.13], [-5.32, 0.0, 16.67], [-7.09, 2.85, 16.67], [-5.32, -1.83, 16.67], [-5.32, 1.83, 16.67], [-2.66, 0.0, 18.21], [-6.21, -2.85, 18.21], [-2.66, -1.83, 18.21], [-7.98, 1.83, 18.21], [-5.32, 0.0, 19.74], [-7.09, 2.85, 19.74], [-5.32, -1.83, 19.74], [-5.32, 1.83, 19.74], [-2.66, 0.0, 21.28], [-6.21, -2.85, 21.28], [-2.66, -1.83, 21.28], [-7.98, 1.83, 21.28], [-5.32, 0.0, 22.81], [-7.09, 2.85, 22.81], [-5.32, -1.83, 22.81], [-5.32, 1.83, 22.81], [-2.65, 0.01, 24.35], [-6.21, -2.84, 24.33], [-2.64, -1.82, 24.33], [-7.99, 1.83, 24.33], [-5.29, 0.03, 25.77], [-3.54, -2.82, 25.87], [-5.27, -1.78, 25.78], [-5.32, 1.83, 25.9], [-2.64, 0.04, 27.25], [-6.2, -2.74, 27.33], [-2.64, -1.78, 27.33], [-7.98, 1.89, 27.39], [-0.22, 0.25, 28.36], [-3.61, -2.89, 29.2], [-5.29, -1.65, 28.76], [-5.3, 1.86, 29.19], [-6.58, 2.08, 48.54], [-4.81, 0.63, 48.14], [-3.03, -1.7, 47.06], [-4.81, 2.45, 46.71], [-4.8, -0.13, 45.95], [-6.58, 2.97, 44.95], [-4.81, 1.68, 44.31], [-3.03, -0.52, 44.27], [-4.81, 3.91, 43.25], [-6.58, 1.07, 42.5], [-4.8, 2.33, 41.46], [-3.03, -1.16, 41.42], [-4.81, 0.13, 40.81], [-6.58, 2.76, 39.8], [-6.58, -0.4, 39.04], [-4.81, 1.23, 38.68], [-3.03, -2.28, 37.48], [-1.26, -0.65, 37.12], [-4.81, 1.88, 36.36], [-3.03, -1.18, 35.34], [-4.8, 0.1, 34.73], [-6.6, 2.3, 34.7], [-4.81, 3.57, 33.66], [-6.61, 0.8, 32.77], [-4.82, -0.41, 31.8], [-6.56, 3.02, 31.93], [-4.85, 1.79, 30.86], [-2.85, -0.94, 30.34], [-6.58, -3.61, 48.54], [-8.35, 0.63, 48.14], [-6.58, -1.7, 47.06], [-4.81, -3.25, 46.71], [-8.35, -0.13, 45.95], [-6.58, -2.72, 44.95], [-8.35, 1.68, 44.31], [-6.58, -0.52, 44.27], [-4.81, -1.78, 43.25], [-6.58, -4.62, 42.5], [-4.8, -3.37, 41.46], [-6.58, -1.16, 41.42], [-8.35, 0.13, 40.81], [-6.58, -2.93, 39.8], [-10.13, -0.4, 39.04], [-8.35, 1.23, 38.68], [-6.58, -2.28, 37.48], [-4.81, -0.65, 37.12], [-4.81, -3.81, 36.36], [-6.58, -1.18, 35.33], [-8.35, 0.1, 34.7], [-6.58, -3.39, 34.74], [-4.8, -2.08, 33.63], [-6.49, -4.89, 32.85], [-8.37, -0.49, 31.78], [-6.52, -2.69, 31.98], [-8.31, 1.72, 30.94], [-6.19, -1.28, 30.14], [-3.03, 2.08, 48.54], [-1.26, 0.63, 48.14], [-3.03, 3.99, 47.06], [-8.35, -3.25, 46.71], [-1.26, -0.13, 45.95], [-3.03, 2.97, 44.95], [-1.26, 1.68, 44.31], [-10.13, -0.52, 44.27], [-8.35, -1.78, 43.25], [-3.03, 1.07, 42.5], [-8.35, -3.37, 41.46], [-3.03, 4.53, 41.42], [-1.26, 0.13, 40.81], [-3.03, 2.76, 39.8], [-3.03, -0.4, 39.04], [-1.26, 1.23, 38.68], [-3.03, 3.41, 37.48], [-8.35, -0.65, 37.12], [-1.26, 1.88, 36.36], [-3.02, 4.51, 35.33], [-1.25, 0.09, 34.74], [-3.03, 2.3, 34.75], [-8.37, -2.11, 33.63], [-3.03, 0.74, 32.89], [-1.17, -0.45, 31.88], [-3.13, 2.93, 31.96], [-1.27, 1.75, 31.26], [-3.11, 4.45, 30.21]], "largest_force_eV_per_A": 0.062}, "notes_on_the_results": {"warnings": ["Alone, the slab of CuRhO₂ has states deep in its gap, as a face that isn't fully reconstructed does. Its bare levels, the dipole and the work may therefore be far from a real surface's, and so may the line-up where the crystals hardly bond.", "The crystals have begun to react or mix, and the values include that. These atoms have lost at least half of their shortest bonds to their own crystal, and are bonded to the other: 1 Rh of CuRhO₂ (from O to Si)."]}, "run_times": ["structure search with the learned potential PET-MAD and D3 (204 atoms): 455 s on 16 vCPUs (AMD EPYC).", "r²SCAN+rVV10 potentials and edges of a bulk crystal in our DFT code (4 atoms): 7 s on 16 vCPUs (AMD EPYC).", "HSE06 band edges of a bulk crystal in our DFT code (4 atoms): 7 s on 16 vCPUs (AMD EPYC).", "r²SCAN+rVV10 relaxation of a slab in our DFT code, 7 runs (84 to 204 atoms): 105 to 2,178 s each on 16 vCPUs (AMD EPYC, Intel Xeon).", "r²SCAN+rVV10 single point of a slab in our DFT code, 3 runs (204 atoms): 435 to 645 s each on 60 vCPUs (Intel Xeon).", "r²SCAN+rVV10 single point of a slab in our DFT code, 4 runs (84 to 120 atoms): 98 to 304 s each on 16 vCPUs (AMD EPYC, Intel Xeon)."]}